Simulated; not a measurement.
{"property": "nucleation of a metal on a surface: a small cluster, flat against heaped", "metal": "Cu", "atoms": 4, "substrate": "α-cristobalite SiO₂(101) with 4.9 Si–H per nm²", "series": ["Cu clusters on α-cristobalite SiO₂(101) with 4.9 Si–H per nm², by the number of atoms", "Clusters of 4 atoms on α-cristobalite SiO₂(101) with 4.9 Si–H per nm², by the metal", "Clusters of 4 Cu atoms, by the substrate"], "slab": "The slab was cut from the bulk crystal, with two sheets of tetrahedra. Its lowest layers are held at the bulk's places, and their cut bonds are capped with H. Its top was annealed with the learned potential PET-MAD-S 1.6, and r²SCAN+rVV10 then chose among several forms. Its cell has 104 atoms.", "method": "Plane-wave PAW DFT, with a dipole correction, a 2×2 k-mesh and 0.03 eV of Gaussian smearing, from which the energies are extrapolated to none. r²SCAN+rVV10 (cutoff 570 eV) chose the structures. PBEsol (510 eV) and rev-vdW-DF2 (510 eV) relaxed those again wherever they give a value, with no wider search. All are on r²SCAN+rVV10's lattice. HSE06+D3(BJ) (510 eV) gives single points on r²SCAN+rVV10's structures. In the DFT code each final energy had a search for lower electronic states with collinear spins, which doesn't try every magnetic order. There is no spin–orbit, zero-point or thermal term, and no vibrations were calculated. The free atom is in each method's lowest state, which needn't be the real atom's.", "search": "The learned potentials PET-MAD-S v1.6.0 and PET-OMat-S v1.0.0 (with D3) and a third one relaxed 450 random, grown and altered starts, and any that split or came within 4.3 Å of its periodic image was dropped. r²SCAN+rVV10 at 450 eV on a 1×1 k-mesh shifted off Γ began to relax 19 of their low structures, and went on with 8, of which 3 had the full settings. A potential also chose some of the relaxations' steps, but every structure here ends on DFT's own forces (at most 0.06 eV/Å, or 0.08 in the other relaxed methods).", "definitions": "A cluster is heaped if an atom sits on top of others, or stands over 1.2 Å above one and clearly further from the slab, so an upright one counts. Any other is called flat, and can be tilted, puckered or even three-dimensional. Either may be a saddle. One under which a bond of the slab has parted counts apart, as reacted. Reactions, alloying and defects weren't searched for. But for their difference, the energies are of the lower of flat and heaped, and a positive binding is a gain.", "known_errors": "This method missed our own marks against measurements. In r²SCAN+rVV10, dimers' binding on metals had a median error of 47% (0.09 eV; always guessing the measured median gives 34%), too strong in 6 of 14, with the right sign in 10 of 11 changes over 0.1 eV. Lone atoms' binding, nearly all on metals, had a median error of 26% (0.53 eV; always guessing the measured median gives 15%), too strong in 21 of 26, with the right sign in 48 of 62 changes over 0.1 eV. Whether the flat cluster of six is the lower gave the observed wetting in 50 of 59 pairs, and wrongly said 'wets' in 9 and 'does not wet' in 0, while guessing that metals alone are wetted gets 50. No nitride, silica or passivated face was among these. A search of twice the effort from another seed, on 25 random pairs of this sort, ended over 0.1 eV lower for 8 of 129 structures and as much higher for 1 (by at most 1.2 eV, or 11% of that one's binding against free atoms). It found 6 forms that the first hadn't, and missed 3. With a denser mesh (and a metal one layer thicker) or a wider sheet, the binding per atom of 12 clusters of four against free atoms moved by at most 0.09 eV (2%). Heaped less flat moved by at most 0.11 eV (10% of its mean size), but for one case whose new search missed the lowest heap, by 2.0 eV.", "doubts": ["Some of these results are doubtful; see the notes after them."], "energies_eV": {"heaped less flat, for the whole cluster (positive if flat is lower)": {"r²SCAN+rVV10": 0.77, "PBEsol": 0.97, "HSE06+D3(BJ)": 0.38}, "binding per atom, against lone adatoms": {"r²SCAN+rVV10": 1.76, "PBEsol": 1.98, "rev-vdW-DF2": 1.66, "HSE06+D3(BJ)": 1.5}, "binding of the last atom, against a lone adatom": {"r²SCAN+rVV10": 2.85, "PBEsol": 3.18, "rev-vdW-DF2": 2.74}, "energy per atom over the bulk metal": {"r²SCAN+rVV10": 2.02, "PBEsol": 1.88, "rev-vdW-DF2": 1.77}, "binding per atom, against free atoms": {"r²SCAN+rVV10": 2.11, "PBEsol": 2.19, "rev-vdW-DF2": 1.83, "HSE06+D3(BJ)": 1.65}, "binding against two clusters, of 2 and 2 atoms": {"r²SCAN+rVV10": 1.76, "PBEsol": 1.68, "rev-vdW-DF2": 1.74, "HSE06+D3(BJ)": 1.45}}, "agreement_on_the_sign": {"heaped less flat, for the whole cluster (positive if flat is lower)": "all 3 methods agree", "binding per atom, against lone adatoms": "all 4 methods agree"}, "changes_of_form": ["In rev-vdW-DF2 the flat cluster became heaped."], "reacted_over_the_lowest_intact_in_r²SCAN+rVV10_eV": -0.5, "structures_in_r²SCAN+rVV10": {"surface_cell_ang": [[12.86, 0.0], [-2.05, 12.69]], "flat": {"shape": "planar", "raised_atoms": 0, "distances_between_neighbours_ang": [2.25, 2.35, 2.36, 2.36, 2.38], "each_atom's_nearest_in_the_slab_ang": ["H 1.57, Si 2.41", "H 1.93, O 2.79, Si 2.84", "H 1.82, O 2.55, Si 2.60", "H 1.57, Si 2.36"], "heights_over_the_clean_slab's_highest_atom_but_H_ang": [1.61, 2.02, 1.42, 1.89], "largest_move_of_a_slab_atom_but_H_ang": 0.36, "bader_charge_e": 0.01, "atoms'_Hirshfeld_moments_muB": [0.0, 0.0, 0.0, 0.0], "moment_of_the_cell_muB": 0.0, "highest_filled_and_lowest_empty_level_on_the_mesh_from_the_vacuum_eV": [-4.4, -2.66], "binding_within_the_cluster_lifted_off_and_frozen_eV": 6.77, "binding_of_that_frozen_cluster_to_the_slab_eV": 1.69, "distance_to_its_periodic_image_ang": 8.8, "atoms_from_its_middle_ang": ["Cu -0.12 -1.12 -0.13", "Cu 2.05 -0.22 0.29", "Cu -2.04 0.24 -0.32", "Cu 0.11 1.10 0.16"], "nearest_slab_atoms_ang": ["H 0.10 -2.61 -0.58", "H 0.02 2.65 -0.09", "H -3.61 1.02 -0.81", "H 3.65 -1.05 -0.39", "Si 0.24 2.60 -1.65", "Si 0.05 -2.44 -2.14", "O -2.77 -0.58 -2.62", "Si -3.64 0.73 -2.30", "O 2.79 0.36 -2.34", "Si 3.97 -0.59 -1.78", "O 0.42 1.41 -2.76", "O 0.69 -1.21 -2.96", "O -1.42 -2.80 -2.72", "O 1.54 3.55 -1.70"]}, "heaped": {"shape": "planar", "raised_atoms": 1, "distances_between_neighbours_ang": [2.22, 2.25, 2.34, 2.35], "each_atom's_nearest_in_the_slab_ang": ["O 2.00", "H 2.55", "H 1.65, Si 2.69", "H 3.70"], "heights_over_the_clean_slab's_highest_atom_but_H_ang": [1.79, 2.62, 1.78, 3.75], "largest_move_of_a_slab_atom_but_H_ang": 0.13, "bader_charge_e": 0.03, "atoms'_Hirshfeld_moments_muB": [0.0, 0.0, 0.0, 0.0], "moment_of_the_cell_muB": 0.0, "highest_filled_and_lowest_empty_level_on_the_mesh_from_the_vacuum_eV": [-4.4, -2.49], "binding_within_the_cluster_lifted_off_and_frozen_eV": 6.28, "binding_of_that_frozen_cluster_to_the_slab_eV": 1.4, "distance_to_its_periodic_image_ang": 9.6, "atoms_from_its_middle_ang": ["Cu -1.15 -1.24 -0.70", "Cu 0.24 0.45 0.14", "Cu 1.07 2.36 -0.71", "Cu -0.16 -1.57 1.27"], "nearest_slab_atoms_ang": ["H 1.89 3.75 -1.05", "O -2.07 -1.29 -2.47", "H 1.94 -0.43 -1.55", "Si 1.99 4.12 -2.51", "H -3.58 -2.78 -1.17", "Si -1.08 -0.53 -3.56", "Si -3.42 -2.26 -2.52", "H -1.86 2.80 -1.59", "O 0.37 -1.21 -3.44", "O 2.18 2.93 -3.59", "O -0.98 1.03 -3.20"]}, "reacted": {"shape": "planar", "distances_between_neighbours_ang": [2.25, 2.26, 2.36, 2.37, 2.39], "each_atom's_nearest_in_the_slab_ang": ["H 1.64, Si 2.26", "H 1.64", "H 2.78", "O 2.02"], "heights_over_the_clean_slab's_highest_atom_but_H_ang": [1.75, 3.87, 3.11, 0.91], "slab_bonds_parted": {"H–Si": 1}, "largest_move_of_a_slab_atom_but_H_ang": 0.12, "bader_charge_e": 0.41, "atoms'_Hirshfeld_moments_muB": [0.0, 0.0, 0.0, 0.0], "moment_of_the_cell_muB": 0.0, "highest_filled_and_lowest_empty_level_on_the_mesh_from_the_vacuum_eV": [-4.76, -2.8], "distance_to_its_periodic_image_ang": 10.8, "atoms_from_its_middle_ang": ["Cu 0.54 -0.75 -0.66", "Cu 1.23 -0.49 1.46", "Cu -0.53 0.88 0.70", "Cu -1.23 0.37 -1.50"], "nearest_slab_atoms_ang": ["H 1.70 -1.47 0.23", "O -2.68 0.37 -2.91", "Si 0.21 -1.42 -2.80", "H 0.13 2.94 -1.05", "O -1.31 -1.82 -3.39", "Si -2.79 -1.21 -3.43", "H -3.58 2.25 -1.53", "Si -3.60 1.74 -2.91", "O 1.06 -2.80 -3.03", "O 0.46 2.21 -3.47", "O 0.81 -0.38 -3.94", "H 3.84 -0.24 -1.05"]}}, "states_in_HSE06+D3(BJ)": {"flat": {"moment_of_the_cell_muB": 0.0, "highest_filled_and_lowest_empty_level_on_the_mesh_from_the_vacuum_eV": [-4.41, -2.31]}, "heaped": {"moment_of_the_cell_muB": 0.0, "highest_filled_and_lowest_empty_level_on_the_mesh_from_the_vacuum_eV": [-4.39, -2.1]}, "clean slab": {"band_edges_from_the_vacuum_on_a_2x2_mesh_through_Gamma_eV": [-8.93, -0.38]}, "D3's_part_of_heaped_less_flat_which_can_jump_with_coordination_eV": 0.23}, "lone_adatom": {"binding_against_the_free_atom_eV": {"r²SCAN+rVV10": 0.35, "PBEsol": 0.22, "rev-vdW-DF2": 0.17, "HSE06+D3(BJ)": 0.15}, "in_r²SCAN+rVV10": {"each_atom's_nearest_in_the_slab_ang": ["O 2.19"], "heights_over_the_clean_slab's_highest_atom_but_H_ang": [1.65], "largest_move_of_a_slab_atom_but_H_ang": 0.11, "bader_charge_e": 0.03, "atoms'_Hirshfeld_moments_muB": [0.8], "moment_of_the_cell_muB": 1.0, "highest_filled_and_lowest_empty_level_on_the_mesh_from_the_vacuum_eV": [-4.33, -2.8]}}, "free_atom's_unpaired_electrons": {"r²SCAN+rVV10": 1.0, "PBEsol": 1.0, "rev-vdW-DF2": 1.0, "HSE06+D3(BJ)": 1.0}, "bulk_metal_cohesive_energy_eV": {"r²SCAN+rVV10": 4.14, "PBEsol": 4.08, "rev-vdW-DF2": 3.6}, "clean_slab_in_r²SCAN+rVV10": {"band_edges_from_the_vacuum_on_a_2x2_mesh_through_Gamma_eV": [-8.14, -0.75]}, "other_runs": "Those of the lone adatom, the clean slab and the other references are in this pair's record of two atoms, and each smaller cluster's in its own.", "notes_on_the_results": {"doubts": ["With 3 and 4 Cu a reacted structure lies lower in r²SCAN+rVV10, so the intact ones that the energies use are only metastable."]}, "run_times": ["relaxations with a learned potential, and not DFT, 5 runs (108 atoms): 1 to 23 s each on one shared H100.", "search for a cluster's structures on the learned potential PET-MAD-S v1.6.0 (108 atoms): 557 s on 8 vCPUs (AMD EPYC).", "search for a cluster's structures on the learned potential PET-OMat-S v1.0.0 (108 atoms): 387 s on 8 vCPUs (Intel Xeon).", "r²SCAN+rVV10 points of a first look at a cluster, in the DFT code, 10 runs (108 atoms): 86 to 299 s each on 8 vCPUs (AMD EPYC, AMD EPYC 9755, Intel Xeon).", "r²SCAN+rVV10 points of a first look at a cluster (first steps chosen on PET-MAD-S v1.6.0, corrected to them), in the DFT code, 5 runs (108 atoms): 132 to 252 s each on 8 vCPUs (AMD EPYC, AMD EPYC 9755, Intel Xeon).", "r²SCAN+rVV10 points of a first look at a cluster (first steps chosen on PET-OMat-S v1.0.0, corrected to them), in the DFT code, 4 runs (108 atoms): 98 to 364 s each on 8 vCPUs (AMD EPYC, AMD EPYC 9755, Intel Xeon).", "r²SCAN+rVV10 points that relax a cluster (first steps chosen on PET-MAD-S v1.6.0, corrected to them), in the DFT code, 2 runs (108 atoms): 33 to 39 s each on 8 vCPUs (AMD EPYC, AMD EPYC 9755).", "r²SCAN+rVV10 points that relax a cluster (first steps chosen on PET-OMat-S v1.0.0, corrected to them), in the DFT code (108 atoms): 162 s on 8 vCPUs (Intel Xeon).", "r²SCAN+rVV10 points that relax a cluster, in the DFT code, 5 runs (108 atoms): 103 to 432 s each on 8 vCPUs (AMD EPYC, AMD EPYC 9755).", "r²SCAN+rVV10 points that relax a cluster, with the search for lower states (first steps chosen on PET-MAD-S v1.6.0, corrected to them), in the DFT code (108 atoms): 979 s on 16 vCPUs (Intel Xeon).", "r²SCAN+rVV10 points that relax a cluster, with the search for lower states, in the DFT code, 2 runs (108 atoms): 409 to 1,082 s each on 16 vCPUs (Intel Xeon).", "PBEsol points that relax a cluster, with the search for lower states (first steps chosen on PET-MAD-S v1.6.0, corrected to them), in the DFT code (108 atoms): 122 s on 16 vCPUs (Intel Xeon 6975P-C).", "rev-vdW-DF2 points that relax a cluster, with the search for lower states (first steps chosen on PET-MAD-S v1.6.0, corrected to them), in the DFT code (108 atoms): 617 s on 16 vCPUs (Intel Xeon).", "HSE06+D3(BJ) single point of a cluster on its slab, with the search for lower states, in the DFT code, 2 runs (108 atoms): 59 to 61 s each on one H100.", "r²SCAN+rVV10 single points of a cluster lifted off its slab, with the search for lower states, in the DFT code, 2 runs (4 atoms): 74 to 136 s each on 8 vCPUs (AMD EPYC 9755).", "PBEsol points that relax a cluster, with the search for lower states, in the DFT code (108 atoms): 335 s on 16 vCPUs (Intel Xeon).", "rev-vdW-DF2 points that relax a cluster, with the search for lower states, in the DFT code (108 atoms): 344 s on 16 vCPUs (Intel Xeon)."]}